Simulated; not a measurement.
{"title": "Ordered monolayers of R–PO(OH)₂ (R = butyl) on bare MgO(100)", "method": "Plane-wave PAW DFT in VASP 6.6.1, at 0 K with no vibrations. rev-vdW-DF2 relaxed the structures, and r²SCAN+rVV10, optB88-vdW and BEEF-vdW are single points on those. The three vdW-DFs use VASP's recommended PAW datasets at 500 eV, and r²SCAN+rVV10 harder ones at 600 eV. The single points have real-space projectors, a dipole correction and on a metal a finer mesh of k-points than the relaxations. Smearing is Gaussian, of 0.15 eV on a metal and otherwise 0.03, and energies are extrapolated to none. At each density, rigid molecules with extended chains were packed from random starts, the learned potential PET-MAD-S with D3 relaxed and varied the best of those, and DFT relaxed the lowest few. The free molecule is the lowest of up to four conformers, with its chain extended. A second search on the potential began from the lowest arrangements of the heads and their protons that it had found with ethyl tails.", "known_errors": "This kind of calculation missed our marks against measured monolayers, each of which was compared at its measured density, or else at the one with the lowest energy per molecule. For 33 layers the change of work function was off by 0.5 to 0.6 eV (69 to 87%, by the functional), mostly too negative, which is about as poor as guessing one value. Only 8 of those were measured from a clean face, and there rev-vdW-DF2 was off by 0.4 eV (56%). The tilts of 22 were off by 23° (109%), mostly too large. The thicknesses of 13 were off by 18%, and the densities of 18 by 19%, both mostly too small. The energies are unchecked. A second, harder search of 55 random layers found a packing over 0.1 eV lower for 3 of them, by up to 0.3 eV (16%). It moved their changes of work function, which depend strongly on the packing, by about 0.14 eV (12%) on average, and by up to 1.6 eV. Finer k-points moved 16 layers' energies by at most 0.02 eV (0.3% on average). The layer is a perfect crystal with at most three molecules in its cell, on a flat face. So small a cell can space the heads unevenly, which overstates a layer's crowding. A real layer has disordered chains, domains and pinholes, and may rebuild the face, as thiolates do on Cu, Ag and Au by binding adatoms. The search started from the stated form of the head, with acidic protons free to move, so another form may be lower. No barrier to forming the layer, or to its falling apart, was calculated. The energies leave out the entropy that a gas loses on binding, and any solvent, so they don't by themselves say which density forms. ", "face": {"name": "bare MgO(100)", "made": "The slab was cut from the bulk crystal, with 3 planes, of which the lowest is held. Its back is bare and relaxed. It keeps the lattice constants of r²SCAN+rVV10, and was relaxed again in each layer's own cell."}, "molecule": {"formula": "C₄H₁₁O₃P", "smiles": "OP(=O)(O)CCCC", "R": "butyl"}, "equation": "R–PO(OH)₂ → RPO₃H* + H*", "notation": "* marks what is on the face, and a negative energy is downhill from the clean face and the gas. The H* is on one of the face's anions. A tilt is from the face's normal, and the thickness runs from the clean face's highest atom to each molecule's highest, both other than H, and is averaged over the cell's molecules. The change of work function is that of the vacuum level over the face, against that under the slab. It leaves out band bending.", "layers": [{"molecules_per_nm²": 4.55, "area_per_molecule_Å²": 22.0, "molecules_in_the_cell": 2, "k_points": "3×3", "energy_of_the_equation_per_molecule_eV": {"rev-vdW-DF2": -2.81, "r²SCAN+rVV10": -3.1, "optB88-vdW": -3.12, "BEEF-vdW": -2.38}, "energy_per_area_in_rev-vdW-DF2_eV_per_nm²": -12.8, "change_of_work_function_eV": {"rev-vdW-DF2": -0.68, "r²SCAN+rVV10": -0.59, "optB88-vdW": -0.68, "BEEF-vdW": -0.58}, "tilt_of_each_tail_degrees": [45, 34], "thickness_Å": 7.4, "gauche_bonds_within_the_cell's_tails": 0, "each_molecule's_bonds_to_the_face_Å": ["O–Mg 2.05, O–Mg 2.08, O–Mg 2.13, O–Mg 2.20, O–Mg 2.22", "O–Mg 2.10, O–Mg 2.10, O–Mg 2.31"], "packings_relaxed_with_the_potential": 480, "DFT's_other_packings_above_it_eV_per_molecule": [0.03, 0.06, 0.29], "doubts": ["Some of these results are doubtful; see the notes after them."], "notes_on_the_results": {"doubts": ["Protons moved as it relaxed. In each cell the molecules have given 3 to the face, where by the equation they give 2. The values are of the relaxed structure.", "The molecules have pulled 1 Mg a cell out of the face, so they may go on to etch it."]}}, {"molecules_per_nm²": 3.79, "area_per_molecule_Å²": 26.4, "molecules_in_the_cell": 1, "k_points": "3×4", "energy_of_the_equation_per_molecule_eV": {"rev-vdW-DF2": -2.43, "r²SCAN+rVV10": -2.73, "optB88-vdW": -2.71, "BEEF-vdW": -1.94}, "energy_per_area_in_rev-vdW-DF2_eV_per_nm²": -9.2, "change_of_work_function_eV": {"rev-vdW-DF2": 1.0, "r²SCAN+rVV10": 1.12, "optB88-vdW": 1.01, "BEEF-vdW": 1.11}, "tilt_of_each_tail_degrees": [60], "thickness_Å": 6.2, "gauche_bonds_within_the_cell's_tails": 0, "each_molecule's_bonds_to_the_face_Å": ["O–Mg 2.05, O–Mg 2.06"], "packings_relaxed_with_the_potential": 240, "DFT's_other_packings_above_it_eV_per_molecule": [0.05, 0.08]}, {"molecules_per_nm²": 3.25, "area_per_molecule_Å²": 30.8, "molecules_in_the_cell": 2, "k_points": "2×3", "energy_of_the_equation_per_molecule_eV": {"rev-vdW-DF2": -2.54, "r²SCAN+rVV10": -2.81, "optB88-vdW": -2.83, "BEEF-vdW": -2.2}, "energy_per_area_in_rev-vdW-DF2_eV_per_nm²": -8.3, "change_of_work_function_eV": {"rev-vdW-DF2": 0.99, "r²SCAN+rVV10": 1.09, "optB88-vdW": 1.0, "BEEF-vdW": 1.1}, "tilt_of_each_tail_degrees": [64, 65], "thickness_Å": 6.1, "gauche_bonds_within_the_cell's_tails": 0, "each_molecule's_bonds_to_the_face_Å": ["O–Mg 2.03, O–Mg 2.08", "O–Mg 2.02, O–Mg 2.07"], "packings_relaxed_with_the_potential": 450, "DFT's_other_packings_above_it_eV_per_molecule": [0.1, 0.14]}], "between_the_densities": {"molecules_per_nm²_with_the_lowest_energy_per_molecule": {"rev-vdW-DF2": 4.55, "r²SCAN+rVV10": 4.55, "optB88-vdW": 4.55, "BEEF-vdW": 4.55}, "one_density_is_within_0.05_eV_of_the_lowest_in_every_method": true, "energy_of_each_added_molecule_eV": {"from 3.25 to 3.79 per nm²": {"rev-vdW-DF2": -1.8, "r²SCAN+rVV10": -2.3, "optB88-vdW": -2.0, "BEEF-vdW": -0.4}, "from 3.79 to 4.55 per nm²": {"rev-vdW-DF2": -4.7, "r²SCAN+rVV10": -5.0, "optB88-vdW": -5.2, "BEEF-vdW": -4.6}}, "note": "An added molecule's energy is a small difference between two layers, which magnifies their errors several times."}, "structure_of_one_layer": {"molecules_per_nm²": 4.55, "cell_Å": [[-5.933, 2.966, 0.0], [-2.966, -5.933, 0.0], [0.0, 0.0, 30.0]], "atoms_Å": ["Mg -5.95 -0.01 1.04 held", "O -4.47 -1.49 1.00 held", "Mg -4.49 -1.49 3.15", "O -5.98 -0.02 3.19", "Mg -5.92 0.02 5.38", "O -4.52 -1.47 5.24", "Mg -0.02 -0.01 1.04 held", "O -4.47 1.48 1.00 held", "Mg -4.48 1.51 3.06", "O -0.01 -0.00 3.06", "Mg -1.40 -1.18 7.35", "O -4.45 1.51 5.08", "Mg -2.98 -0.01 1.04 held", "O -1.50 -1.49 1.00 held", "Mg -1.45 -1.46 3.20", "O -2.98 0.00 3.18", "Mg -3.02 -0.06 5.24", "O -1.53 -1.50 5.38", "Mg -5.95 -2.97 1.04 held", "O -4.47 -4.46 1.00 held", "Mg -4.43 -4.49 3.15", "O -5.94 -2.98 3.17", "Mg -5.94 -2.92 5.39", "O -4.53 -4.37 5.34", "Mg -2.98 -2.97 1.04 held", "O -7.43 -1.49 1.00 held", "Mg -7.47 -1.52 3.14", "O -2.98 -2.97 3.21", "Mg -3.03 -2.87 5.33", "O -7.41 -1.44 5.37", "O -3.53 2.48 7.45", "P -4.08 1.08 7.87", "O -5.54 0.78 7.42", "O -3.12 -0.01 7.36", "C -4.17 1.11 9.68", "C -4.58 -0.21 10.34", "C -5.44 0.03 11.58", "C -5.86 -1.25 12.29", "H -7.91 -1.89 6.08", "H -4.93 1.89 9.89", "H -3.23 1.50 10.09", "H -3.68 -0.79 10.61", "H -5.16 -0.82 9.63", "H -6.35 0.59 11.27", "H -4.90 0.70 12.29", "H -6.53 -1.05 13.15", "H -6.39 -1.92 11.59", "H -4.98 -1.79 12.68", "O -3.39 -5.28 7.69", "P -2.72 -4.13 8.47", "O -1.30 -4.59 8.96", "O -2.62 -2.86 7.61", "C -3.58 -3.77 10.02", "C -3.75 -5.01 10.91", "C -4.39 -4.70 12.27", "C -4.57 -5.95 13.12", "H -6.84 -2.39 8.33", "H -4.54 -3.29 9.77", "H -2.97 -3.01 10.54", "H -2.77 -5.47 11.08", "H -4.37 -5.76 10.38", "H -5.37 -4.21 12.12", "H -3.76 -3.97 12.80", "H -5.04 -5.71 14.09", "H -5.21 -6.69 12.62", "H -3.60 -6.44 13.33", "H -4.20 -4.74 6.19", "H -5.21 2.11 5.25"]}, "run_times": ["rev-vdW-DF2 relaxation of a molecule in VASP, with the learned potential PET-MAD-S choosing the steps, 4 runs (19 atoms): 325 to 1,616 s each on 32 vCPUs (AMD EPYC).", "single points of a molecule in VASP, in rev-vdW-DF2, optB88-vdW, BEEF-vdW (19 atoms): 177 s on 32 vCPUs (Intel Xeon).", "single points of a molecule in VASP, in r²SCAN+rVV10 (19 atoms): 283 s on 32 vCPUs (AMD EPYC).", "search over packings with the learned potential PET-MAD-S and D3, 21 runs (56 to 80 atoms): 439 to 988 s each on 32 vCPUs (AMD EPYC, Intel Xeon).", "rev-vdW-DF2 relaxation in VASP, with the learned potential PET-MAD-S choosing the steps, 7 runs (68 to 80 atoms): 195 to 368 s each on 32 vCPUs (AMD EPYC, Intel Xeon).", "rev-vdW-DF2 relaxation in VASP, with the learned potential PET-MAD-S choosing the steps, 9 runs (18 to 42 atoms): 142 to 769 s each on 16 vCPUs (AMD EPYC, Intel Xeon).", "single points in VASP, in rev-vdW-DF2, optB88-vdW, BEEF-vdW, 2 runs (68 to 80 atoms): 256 to 324 s each on 32 vCPUs (AMD EPYC).", "single points in VASP, in r²SCAN+rVV10, 6 runs (18 to 80 atoms): 148 to 333 s each on 32 vCPUs (AMD EPYC, Intel Xeon).", "single points in VASP, in rev-vdW-DF2, with spin, 2 runs (68 to 80 atoms): 179 to 293 s each on 32 vCPUs (AMD EPYC).", "single points in VASP, in rev-vdW-DF2, optB88-vdW, BEEF-vdW, 4 runs (18 to 42 atoms): 459 to 616 s each on 16 vCPUs (AMD EPYC, Intel Xeon).", "search over packings with the learned potential PET-MAD-S and D3, 10 runs (31 to 37 atoms): 161 to 478 s each on 16 vCPUs (AMD EPYC, Intel Xeon).", "single points in VASP, in rev-vdW-DF2, with spin (37 atoms): 274 s on 16 vCPUs (AMD EPYC)."]}